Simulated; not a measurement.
{"formula": "Ra3(AsO4)2", "space_group": "R-3m", "property": "Bader charges", "method": {"name": "r²SCAN, with Bader's analysis of the density", "program": "our DFT code", "known_error": "In our tests on over 100 crystals, our DFT code's and VASP's mean charges of an element differed by 0.01 e in the median, and by about 0.3 e at most, in perchlorates, where our DFT code's match a calculation with all the electrons."}, "notes": ["A Bader charge is not an oxidation state: in a salt it's usually smaller, and in an alloy it also counts how the atoms share the space.", "Our own script averages the atoms' charges, and gives any maximum of the density on a bond between two like atoms of a non-metal or metalloid to those atoms.", "The values leave out spin–orbit coupling.", "The remaining notes are on the crystal's structure and ground state.", "Nearly all the compounds of Ra from which the hull is built are copies of like elements' compounds, so a missing competing phase is likelier than usual.", "The gap in r²SCAN is typically 20 to 30% too narrow, by our tests."], "structure": {"cell": {"a": 5.901, "c": 21.883}, "sites": [["Ra", "3a", 0, 0, 0], ["Ra", "6c", 0, 0, 0.2073], ["As", "6c", 0, 0, 0.4074], ["O", "6c", 0, 0, 0.3303], ["O", "18h", 0.1565, 0.8435, 0.5662]], "relaxed_in": "r²SCAN", "starting_structure": "a guess, made by putting other elements into another crystal's structure, with its cell estimated from like compounds, by learned potentials and a fit to DFT's volumes"}, "values": {"mean_charges_e": {"Ra": 1.69, "As": 2.77, "O": -1.32}, "mean_basin_volumes_Å3": {"Ra": 26.4, "As": 7.7, "O": 15.6}}, "ground_state": {"method": "r²SCAN", "program": "our DFT code", "energy_above_hull_meV_per_atom": 0, "magnetic_order": "none"}, "run_times": {"this_property": ["Our DFT code, r²SCAN single point with Bader charges (13 atoms, 196 k-points): 39 s on 4 vCPUs (Intel Xeon)."]}}